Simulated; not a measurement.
{"formula": "Sr5Rh", "space_group": "Pnma", "property": "orbital make-up of the electronic states", "method": {"name": "r²SCAN, with Löwdin's projections of the states", "program": "our DFT code", "known_error": "In our tests on 61 crystals, our DFT code and VASP agreed within 0.05 eV on a centre and 1 point on a share nine times in ten, but another choice of orbitals often changes a share by 10 to 60% of itself, and typically moves a centre by 0.1 eV, or by 0.3 for an early metal's d and 0.7 for a metal's p."}, "notes": ["Our DFT code projects the states on free atoms' orbitals, made orthogonal by Löwdin's method, and our own script averages over energy, so counts and shares are approximate."], "caution": "Some of these results are doubtful; see the notes after them.", "structure": {"cell": {"a": 8.064, "b": 17.644, "c": 7.329}, "sites": [["Sr", "4c", 0.081, 0.25, 0.1691], ["Sr", "8d", 0.0349, 0.6496, 0.3158], ["Sr", "8d", 0.1963, 0.5631, 0.8533], ["Rh", "4c", 0.2563, 0.25, 0.5342]], "relaxed_in": "r²SCAN", "starting_structure": "a guess, made by putting other elements into another crystal's structure, and relaxing or resizing it with learned potentials"}, "values": {"filled_shells": null, "shares_at_the_fermi_level_percent": null}, "ground_state": {"method": "r²SCAN", "program": "our DFT code", "energy_above_hull_meV_per_atom": 31, "magnetic_order": "ferromagnetic"}, "notes_on_the_results": {"notes": ["A run for this analysis departs from the ground state's: a moment differs by 0.23 μB. So one of the two isn't converged, or they are in different states. For that reason its figures, which follow, don't count as the crystal's values. Filled states per atom, of the shells that this analysis covers, with their centre, and in brackets their mean energies around the 10% and the 90% mark: Rh 4d, 9.1 electrons at −1.59 eV (−1.82 to −1.22). Energies are from the Fermi level, and states are counted down to −12 eV. A shell may have gaps between its marks, and a little weight in a distant band can pull either one far out.", "A run for this analysis departs from the ground state's: a moment differs by 0.23 μB. So one of the two isn't converged, or they are in different states. For that reason its figures, which follow, don't count as the crystal's values. States at the Fermi level, per eV and per atom of each element: Sr 4d 0.587 and Rh 4d 0.242. So the states there are 73% Sr 4d, 6% Rh 4d and 21% in other orbitals. The d shell of Sr is wide enough to take in part of its neighbours' states, so its share can be too high. All the states, of both spins, per eV and atom: 0.672 at the Fermi level. Below it they average 0.677 over 0.3 eV and 0.877 over 1.5 eV, and above it 0.777 and 1.183. Within 1.5 eV of the Fermi level, and averaged over about 0.1 eV, that density is highest (3.00) at the lower end of that range. It is lowest (0.62) at −0.10 eV.", "The remaining notes are on the crystal's structure and ground state.", "DFT often gives a metal weak moments that the real one lacks, so this one's may not be real."]}, "run_times": {"this_property": ["Our DFT code, r²SCAN single point with density of states, 8 runs (24 atoms, 288-point k-mesh for the density of states, spin-polarised): from 12 min (75 k-points) to 34 min (168 k-points) on 16 vCPUs (Intel Xeon), summing to 2.6 h.", "Of these, the runs added for the analysis of the shells (methods run: r²SCAN) used 23 vCPU-hours.", "Of these, the runs added for the analysis of the Fermi level (methods run: r²SCAN) used 18 vCPU-hours.", "A calculation may also rest on runs that weren't added for it."]}}